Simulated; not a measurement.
{"formula": "SAt2O6", "space_group": "C2/c", "property": "Bader charges", "method": {"name": "r²SCAN+rVV10, with Bader's analysis of the density", "program": "our DFT code", "known_error": "In our tests on over 100 crystals, our DFT code's and VASP's mean charges of an element differed by 0.01 e in the median, and by about 0.3 e at most, in perchlorates, where our DFT code's match a calculation with all the electrons."}, "notes": ["Sites are numbered by element in the order of the structure's list, and are given only where an element's atoms differ by 0.05 e or more.", "A Bader charge is not an oxidation state: in a salt it's usually smaller, and in an alloy it also counts how the atoms share the space.", "Our own script averages the atoms' charges, and gives any maximum of the density on a bond between two like atoms of a non-metal or metalloid to those atoms.", "The values leave out spin–orbit coupling.", "The remaining notes are on the crystal's structure and ground state.", "Nearly all the compounds of At from which the hull is built are copies of like elements' compounds, so a missing competing phase is likelier than usual.", "Spin–orbit coupling, left out unless a result names it, is strong in At. In our r²SCAN tests it raised four astatides' formation energies by 0.2 eV per At atom, lowered KAtF₄'s by as much, and narrowed the astatides' gaps by up to 0.9 eV.", "The gap in r²SCAN+rVV10 is typically 20 to 30% too narrow, by our tests."], "values": {"mean_charges_e": {"S": 4.04, "At": 1.76, "O": -1.26}, "charges_of_unlike_sites_e": {"O1": -1.38, "O2": -1.36, "O3": -1.04}, "mean_basin_volumes_Å3": {"S": 3.5, "At": 26.1, "O": 15.7}}, "structure": {"cell": {"a": 15.707, "b": 4.751, "c": 9.884, "beta": 125.47}, "sites": [["S", "4e", 0, 0.1846, 0.25], ["At", "8f", 0.1613, 0.2911, 0.7532], ["O", "8f", 0.021, 0.3606, 0.1487], ["O", "8f", 0.0916, 0.0039, 0.3682], ["O", "8f", 0.2163, 0.4973, 0.1363]], "relaxed_in": "r²SCAN+rVV10", "starting_structure": "a guess, made by putting other elements into another crystal's structure, with its cell estimated from like compounds, by learned potentials and a fit to DFT's volumes"}, "ground_state": {"method": "r²SCAN+rVV10", "program": "our DFT code", "energy_above_hull_meV_per_atom": 0, "magnetic_order": "none"}, "run_times": {"this_property": ["Our DFT code, r²SCAN+rVV10 single point with Bader charges (18 atoms, 135 k-points): 18 s on 16 vCPUs (Intel Xeon)."]}}